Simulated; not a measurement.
{"formula": "Rb2LiGdI6", "space_group": "Fm-3m", "property": "effective masses", "method": {"name": "r²SCAN+rVV10 without spin–orbit coupling or phonons, as the bare bands' conductivity masses, averaged over each edge's carriers at 300 K", "program": "The DFT code and BoltzTraP2 26.3.1"}, "notes": ["The distance to the next band is the least at one k-point, among the states within 0.1 eV of the edge.", "A density-of-states mass is that of one band with both spins which would hold as many carriers.", "Spin–orbit coupling on its heavy atoms can change the masses markedly.", "Spin–orbit coupling splits a degenerate valence top, and in our tests on nine cubic crystals made the holes' density-of-states mass 1.8 times lighter.", "The moments are held in their order, which a real crystal may have lost at 300 K. Another order, even of nearly the same energy, can halve or double a heavy mass.", "Values are capped at 50 mₑ. A heavier mass is only rough, and the interpolation's noise can make it far too light.", "The remaining notes are on the crystal's structure and ground state.", "The gap of a halide in r²SCAN+rVV10 is typically 25 to 35% too narrow, by our tests.", "With spin–orbit coupling a gap in r²SCAN+rVV10 is usually too narrow, so it needn't be nearer the real one than the gap without.", "r²SCAN+rVV10 can choose the wrong magnetic order, or give one to a crystal that really has none."], "caution": "Some of these results are doubtful; see the notes after them.", "values": {"electron_mass_mₑ": "over 50", "electron_density_of_states_mass_mₑ": 26, "effective_density_of_conduction_states_at_300_K_per_cm3": 3.3e+21, "conduction_bottom_at": "Γ", "distance_to_the_next_conduction_band_of_its_spin_eV": 0.04, "distance_to_the_conduction_bottom_of_the_other_spin_eV": 0.68, "hole_mass_mₑ": 1.2, "hole_density_of_states_mass_mₑ": 4.5, "effective_density_of_valence_states_at_300_K_per_cm3": 2.4e+20, "valence_top_at": "Γ", "distance_to_the_next_valence_band_of_its_spin_eV": 0.0, "distance_to_the_valence_top_of_the_other_spin_eV": 0.01}, "structure": {"cell": {"a": 11.841}, "sites": [["Rb", "8c", 0.25, 0.25, 0.25], ["Li", "4a", 0, 0, 0], ["Gd", "4b", 0.5, 0.5, 0.5], ["I", "24e", 0.2457, 0, 0]], "relaxed_in": "r²SCAN+rVV10", "starting_structure": "a guess, made by putting other elements into a known structure and scaling its cell"}, "ground_state": {"method": "r²SCAN+rVV10", "program": "dft", "energy_above_hull_meV_per_atom": 41, "magnetic_order": "ferromagnetic", "kind_of_order_is_decided_in_this_method": false}, "notes_on_the_results": {"notes": ["Electrons, whose edge lies at Γ: 360 mₑ in all directions. Their density-of-states mass, that of one band with both spins which would hold as many carriers as all their valleys do, is 25.7 mₑ. At the edge's own wavevector, the next band of its spin lies 0.06 eV higher. Among the states within 0.1 eV of the edge, that vertical distance falls to about 0.04 eV. The other spin's edge lies about 0.68 eV higher.", "Three bands of one spin meet at the valence top, to within 5 meV.", "HSE06 puts the conduction bottom in the other spin, so the electrons' masses may differ from these.", "The conduction bottom is probably gadolinium's empty 4f level, as it chiefly was in 161 of the 162 similar crystals with such heavy electrons whose edges we analysed. The electrons' masses then depend strongly on where that level falls, and in one repeat a second code's was nearly three times as heavy.", "The remaining notes are on the crystal's structure and ground state.", "The magnetic order is undecided, since the lowest states are too close to rank with confidence. The spins lie 8.4 Å or more apart and hardly couple, so they would be paramagnetic at all but the lowest temperatures."], "on_the_method": {"known_error": "We have no test on magnets or on bands as narrow as its electrons', whose masses depend strongly on the functional, and whose real carriers often hop as small polarons."}}, "run_times": {"this_property": ["r²SCAN+rVV10 single point with band energies, 6 runs (10 atoms, 128 k-points, spin-polarised): from 12 s (bands at 10 k-points) to 73 s (bands at 320 k-points) on 16 vCPUs (Intel Xeon), summing to 4.4 min.", "BoltzTraP2, band interpolation and Boltzmann transport (10 atoms, 19 bands, 247 irreducible k-points): 11 s on 4 vCPUs (AMD EPYC).", "Together these used 71 vCPU-minutes."]}}